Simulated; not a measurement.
{"formula": "Sr2PdF6", "space_group": "Cmce", "property": "orbital make-up of the electronic states", "method": {"name": "r²SCAN, with Löwdin's projections of the states", "program": "our DFT code", "known_error": "In our tests on 61 crystals, our DFT code and VASP agreed within 0.05 eV on a centre and 1 point on a share nine times in ten, but another choice of orbitals often changes a share by 10 to 60% of itself, and typically moves a centre by 0.1 eV, or by 0.3 for an early metal's d and 0.7 for a metal's p."}, "notes": ["Our DFT code projects the states on free atoms' orbitals, made orthogonal by Löwdin's method, and our own script averages over energy, so counts and shares are approximate.", "A shell's centre is the mean energy of the middle 80% of its filled states, over all its element's atoms, and its marks are the means around their 10% and 90% points. Its count includes its share of the bonds, so a formally empty shell has one too.", "What a shell has below the lowest energy that is counted, as in the 2s bands of N, O and F, is left out, so its count can be short.", "Energies are from the valence-band top, and states are counted down to −12 eV. A shell may have gaps between its marks, so its centre is a mean and needn't be a level. Weight in a distant band can pull a mark far out, and the centre too.", "The shares of the highest filled and the lowest empty state are means over any states that are degenerate with them. Those within 0.3 eV can differ, since a flatter band nearby can outweigh that state.", "The rest of the states lies in shells that aren't named, such as most elements' outer s, or in no orbital, as between the atoms. Most metals' empty p shells aren't projected on, so their neighbours' counts and shares take in part of that weight.", "The empty d shell of Sr is projected on for the shares, and not for the counts.", "The d shell of Sr is wide enough to take in part of the neighbours' states, so its weight in the filled states can be too high.", "The remaining notes are on the crystal's structure and ground state.", "In our tests on compounds of Rh, Ir, Pd, Pt or Au with oxygen or a halogen, the gap in r²SCAN was typically 30 to 50% narrower than HSE06's, which may itself be too wide."], "values": {"filled_shells": {"Pd 4d": {"electrons_per_atom": 8.4, "centre_eV": -1.21, "lower_mark_eV": -5.4, "upper_mark_eV": 0.0}, "F 2p": {"electrons_per_atom": 5.7, "centre_eV": -3.94, "lower_mark_eV": -5.4, "upper_mark_eV": -2.8}}, "shares_within_0.3_eV_of_the_valence_band_top_percent": {"Pd 4d": 78, "F 2p": 14, "Sr 4d": 1, "the rest": 7}, "shares_within_0.3_eV_of_the_conduction_band_bottom_percent": {"Pd 4d": 63, "F 2p": 30, "Sr 4d": 1, "the rest": 5}, "shares_of_the_highest_filled_state_percent": {"Pd 4d": 72, "F 2p": 19, "the rest": 9}, "shares_of_the_lowest_empty_state_percent": {"Pd 4d": 63, "F 2p": 29, "Sr 4d": 2, "the rest": 5}}, "structure": {"cell": {"a": 16.567, "b": 5.811, "c": 5.806}, "sites": [["Sr", "8d", 0.3362, 0, 0], ["Pd", "4a", 0, 0, 0], ["F", "8e", 0.25, 0.2417, 0.25], ["F", "16g", 0.0861, 0.1673, 0.8322]], "relaxed_in": "r²SCAN", "starting_structure": "a guess, made by putting other elements into another crystal's structure, and relaxing or resizing it with learned potentials"}, "ground_state": {"method": "r²SCAN", "program": "our DFT code", "energy_above_hull_meV_per_atom": 1, "magnetic_order": "none"}, "run_times": {"this_property": ["Our DFT code, r²SCAN single point with density of states, 2 runs (18 atoms, 5×5×5 k-mesh, 10×10×10 k-mesh for the density of states): 32 to 34 s each on 16 vCPUs (AMD EPYC).", "Of these, the runs added for the analysis of the shells (methods run: r²SCAN) used 9.1 vCPU-minutes.", "Of these, the runs added for the analysis of the band edges (methods run: r²SCAN) used 8.5 vCPU-minutes.", "A calculation may also rest on runs that weren't added for it."]}}